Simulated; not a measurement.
{"formula": "Zr2TaC3", "space_group": "Pnma", "property": "plasma frequency and Fermi velocity", "method": {"name": "r²SCAN", "program": "The DFT code and BoltzTraP2 26.3.1", "known_error": "In our tests on 28 metals, its plasma frequencies missed the measured ones by 13% in the median and were mostly too high, most of all in the magnets Fe and FeSn, at 1.7 and 2.6 times the measured."}, "notes": ["BoltzTraP2 interpolated the bands from 840 irreducible k-points. The sums over the Fermi surface are at 300 K, without spin–orbit coupling. The plasma frequency is Drude's, unscreened. All electrons are taken to have one mean free path λ, which isn't calculated. Correlations that make electrons heavier are left out."], "structure": {"cell": {"a": 6.532, "b": 4.621, "c": 9.795}, "sites": [["Zr", "4c", 0.1242, 0.25, 0.2489], ["Zr", "4c", 0.1268, 0.25, 0.9166], ["Ta", "4c", 0.1248, 0.25, 0.5833], ["C", "4c", 0.3666, 0.25, 0.4209], ["C", "4c", 0.3753, 0.25, 0.7499], ["C", "4c", 0.3815, 0.25, 0.0798]], "relaxed_in": "r²SCAN", "starting_structure": "a guess, made by putting other elements into a known structure and scaling its cell"}, "values": {"plasma_frequency_eV": 4.85, "rms_fermi_velocity_1e5_m_per_s": 7.08, "resistivity_times_mean_free_path_1e-16_ohm_m2": 15.4, "lowest_plasma_frequency_eV": 4.65, "highest_plasma_frequency_eV": 5.16, "resistivity_times_mean_free_path_along_best_axis_1e-16_ohm_m2": 13.3, "resistivity_times_mean_free_path_along_worst_axis_1e-16_ohm_m2": 16.8}, "ground_state": {"method": "r²SCAN", "program": "dft", "energy_above_hull_meV_per_atom": 21, "magnetic_order": "none"}, "notes_on_the_results": {"notes": ["The plasma frequency is 5.16 eV along b, 4.72 along c and 4.65 along a, with a root mean square of 4.85. On their own k-mesh, these sums have 0.22 states per eV and atom at the Fermi level.", "The resistivity times λ is 13.3 × 10⁻¹⁶ Ω m² along b, 16.5 along c and 16.8 along a, with a harmonic mean of 15.4.", "The remaining notes are on the crystal's structure and ground state.", "The crystal lies 21 meV per atom above another structure of this formula, one from our own calculations in space group C2/m."]}, "run_times": {"this_property": ["r²SCAN single point with band energies, 7 runs (24 atoms, 144 k-points): from 14 s (bands at 54 k-points) to 70 s (bands at 840 k-points) on 16 vCPUs (AMD EPYC), summing to 4.2 min.", "BoltzTraP2, band interpolation and Boltzmann transport, 4 runs (24 atoms, 10 bands): from 6 s (54 irreducible k-points) to 10 s (840 irreducible k-points) on 4 vCPUs (Intel Xeon), summing to 30 s.", "Together these used 69 vCPU-minutes."]}}